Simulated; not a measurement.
{"formula": "CaGa6Se10", "space_group": "C2", "property": "orbital make-up of the electronic states", "method": {"name": "r²SCAN+rVV10, with Löwdin's projections of the states", "program": "our DFT code", "known_error": "In our tests on 61 crystals, our DFT code and VASP agreed within 0.05 eV on a centre and 1 point on a share nine times in ten, but another choice of orbitals often changes a share by 10 to 60% of itself, and typically moves a centre by 0.1 eV, or by 0.3 for an early metal's d and 0.7 for a metal's p."}, "notes": ["Our DFT code projects the states on free atoms' orbitals, made orthogonal by Löwdin's method, and our own script averages over energy, so counts and shares are approximate.", "A shell's centre is the mean energy of the middle 80% of its filled states, over all its element's atoms, and its marks are the means around their 10% and 90% points. Its count includes its share of the bonds, so a formally empty shell has one too.", "Energies are from the valence-band top, and states are counted down to −17 eV. A shell may have gaps between its marks, so its centre is a mean and needn't be a level. Weight in a distant band can pull a mark far out, and the centre too.", "The shares of the highest filled and the lowest empty state are means over any states that are degenerate with them. Those within 0.3 eV can differ, since a flatter band nearby can outweigh that state.", "The rest of the states lies in shells that aren't named, such as most elements' outer s, or in no orbital, as between the atoms. Most metals' empty p shells aren't projected on, so their neighbours' counts and shares take in part of that weight.", "The empty d shell of Ca is projected on for the shares, and not for the counts.", "The d shell of Ca is wide enough to take in part of the neighbours' states, so its weight in the filled states can be too high.", "These states are calculated without spin–orbit coupling, which would split Se 4p.", "The remaining notes are on the crystal's structure and ground state.", "The gap in r²SCAN+rVV10 is typically 20 to 30% too narrow, by our tests."], "values": {"filled_shells": {"Ga 4s": {"electrons_per_atom": 1.0, "centre_eV": -7.05, "lower_mark_eV": -13.4, "upper_mark_eV": -4.2}, "Ga 4p": {"electrons_per_atom": 1.7, "centre_eV": null, "lower_mark_eV": null, "upper_mark_eV": -1.7}, "Se 4p": {"electrons_per_atom": 4.5, "centre_eV": -2.4, "lower_mark_eV": -5.5, "upper_mark_eV": -0.7}}, "shares_within_0.3_eV_of_the_valence_band_top_percent": {"Se 4p": 93, "Ga 4p": 3, "Ca 3d": 1, "the rest": 3}, "shares_within_0.3_eV_of_the_conduction_band_bottom_percent": {"Ga 4s": 39, "Se 4p": 30, "Ga 4p": 9, "Ca 3d": 5, "the rest": 18}, "shares_of_the_highest_filled_state_percent": {"Se 4p": 96, "Ga 4p": 2, "the rest": 2}, "shares_of_the_lowest_empty_state_percent": {"Ga 4s": 41, "Se 4p": 26, "Ca 3d": 5, "Ga 4p": 5, "the rest": 23}}, "structure": {"cell": {"a": 13.613, "b": 13.5, "c": 9.466, "beta": 89.81}, "sites": [["Ca", "4c", 0.1303, -0.0018, 0.2471], ["Ga", "4c", 0.0413, 0.3384, 0.1666], ["Ga", "4c", 0.0463, 0.8224, 0.6696], ["Ga", "4c", 0.1433, 0.1455, 0.9237], ["Ga", "4c", 0.2071, 0.759, 0.3782], ["Ga", "4c", 0.2186, 0.4728, 0.3402], ["Ga", "4c", 0.245, 0.7137, 0.7571], ["Se", "2a", 0, 0.0479, 0], ["Se", "2b", 0, 0.9483, 0.5], ["Se", "4c", 0.0616, 0.5012, 0.2455], ["Se", "4c", 0.0925, 0.7855, 0.1872], ["Se", "4c", 0.0909, 0.2124, 0.331], ["Se", "4c", 0.1249, 0.3227, 0.9306], ["Se", "4c", 0.1231, 0.675, 0.5724], ["Se", "4c", 0.1759, 0.1234, 0.6713], ["Se", "4c", 0.1793, 0.8755, 0.8247], ["Se", "4c", 0.2091, 0.4131, 0.5811], ["Se", "4c", 0.22, 0.5923, 0.9362]], "relaxed_in": "r²SCAN+rVV10", "starting_structure": "a guess, made by putting other elements into another crystal's structure, and relaxing or resizing it with learned potentials"}, "ground_state": {"method": "r²SCAN+rVV10", "program": "our DFT code", "energy_above_hull_meV_per_atom": 8, "magnetic_order": "none"}, "notes_on_the_results": {"notes": ["Part of Ga 4p lies far down, among the s bands, which pull its lower mark down to −13.1 eV, and can pull its centre too, which comes out at −5.66 eV, so neither is given as a value."]}, "run_times": {"this_property": ["Our DFT code, r²SCAN+rVV10 single point with density of states, 2 runs (34 atoms, 3×3×3 k-mesh, 6×6×6 k-mesh for the density of states): 5.9 to 8.7 min each on 16 vCPUs (Intel Xeon).", "Of these, the runs added for the analysis of the shells (methods run: r²SCAN+rVV10) used 2.3 vCPU-hours.", "Of these, the runs added for the analysis of the band edges (methods run: r²SCAN+rVV10) used 95 vCPU-minutes.", "A calculation may also rest on runs that weren't added for it."]}}